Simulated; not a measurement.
{"formula": "La3Ni4Al7", "space_group": "C2/m", "property": "plasma frequency and Fermi velocity", "method": {"name": "r²SCAN", "program": "The DFT code and BoltzTraP2 26.3.1", "known_error": "In our tests on 28 metals, its plasma frequencies missed the measured ones by 13% in the median and were mostly too high, most of all in the magnets Fe and FeSn, at 1.7 and 2.6 times the measured."}, "notes": ["BoltzTraP2 interpolated the bands from 1829 irreducible k-points. The sums over the Fermi surface are at 300 K, without spin–orbit coupling. The plasma frequency is Drude's, unscreened. All electrons are taken to have one mean free path λ, which isn't calculated. Correlations that make electrons heavier are left out."], "structure": {"cell": {"a": 15.413, "b": 4.197, "c": 9.608, "beta": 124.59}, "sites": [["La", "2a", 0, 0, 0], ["La", "4i", 0.3043, 0, 0.3016], ["Ni", "4i", 0.1136, 0, 0.8374], ["Ni", "4i", 0.3373, 0, 0.7095], ["Al", "2c", 0, 0, 0.5], ["Al", "4i", 0.1527, 0, 0.4205], ["Al", "4i", 0.3177, 0, 0.9855], ["Al", "4i", 0.4944, 0, 0.7098]], "relaxed_in": "r²SCAN", "starting_structure": "a guess, made by putting other elements into a known structure and scaling its cell"}, "values": {"plasma_frequency_eV": 2.92, "rms_fermi_velocity_1e5_m_per_s": 3.46, "resistivity_times_mean_free_path_1e-16_ohm_m2": 21.9, "lowest_plasma_frequency_eV": 2.01, "highest_plasma_frequency_eV": 4.02, "resistivity_times_mean_free_path_along_best_axis_1e-16_ohm_m2": 12.6, "resistivity_times_mean_free_path_along_worst_axis_1e-16_ohm_m2": 40.3}, "ground_state": {"method": "r²SCAN", "program": "dft", "energy_above_hull_meV_per_atom": 117, "magnetic_order": "none"}, "notes_on_the_results": {"notes": ["The plasma frequency is 4.02 eV along b, 2.30 at 14° from a and 2.01 at 14° from the normal to the ab plane, with a root mean square of 2.92. On their own k-mesh, these sums have 0.50 states per eV and atom at the Fermi level.", "The resistivity times λ is 12.6 × 10⁻¹⁶ Ω m² along b, 30.6 at 14° from a and 40.3 at 14° from the normal to the ab plane, with a harmonic mean of 21.9."]}, "run_times": {"this_property": ["r²SCAN single point with band energies, 8 runs (14 atoms, 200 k-points): from 15 s (bands at 85 k-points) to 38 s (bands at 914 k-points) on 16 vCPUs (AMD EPYC), summing to 3.4 min.", "BoltzTraP2, band interpolation and Boltzmann transport, 4 runs (14 atoms, 9 bands): from 3 s (85 irreducible k-points) to 18 s (1,829 irreducible k-points) on 4 vCPUs (AMD EPYC), summing to 28 s.", "Together these used 57 vCPU-minutes."]}}